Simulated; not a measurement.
{"property": "how strain changes a point defect's energies", "host": "wurtzite AlN", "formula": "AlN", "defect": "C on a site of N paired with C on a site of N", "symbol": "C_N–C_N", "method": "Plane-wave PAW DFT, in a supercell of 300 sites with one k-point at Γ, Gaussian smearing of 0.01 eV and no symmetry, at 0 K and without vibrations, dispersion or spin–orbit coupling. Each charge starts from its own lowest site, structure and spin, which a search of many sites, rebonded shapes and random moves had found in r²SCAN and HSE06, without strain and with an older build. HSE06 relaxed the atoms to 0.005 eV/Å without strain, and to 0.01 at each strain of the series. DD-r²SCAN and r²SCAN each moved the atoms again, without strain. Each method has its own lattice and elastic constants, and its cutoff's middle is 510 eV in HSE06, 570 eV in DD-r²SCAN and 570 eV in r²SCAN. DD-r²SCAN is a dielectric-dependent global hybrid on r²SCAN, whose 23.6% of exact exchange is the inverse of r²SCAN's optical permittivity. G₀W₀ gives only the slope of the host's gap, on r²SCAN's orbitals and lattice and among 6×6×2 k-points, and warned that its gap or screening isn't converged. Each relaxed cell was searched for lower electronic states, with an open shell's net spin held. A strained one starts from the unstrained structure and magnetic order, so another form may come lower under strain. Dipoles come from the stress less the perfect supercell's, averaged over the defect's own symmetry. Charged formation energies have Kumagai and Oba's correction, with r²SCAN's static permittivity and its slope in the strain. Their dipoles take the band edge's own slope, in place of the program's estimated offset.", "known_error": "Against measurements, and as a share of their mean size, HSE06 missed the volumes of 12 dopants in Si, Ge, GaAs and diamond by 20% on average, the pressure shifts of 16 levels in Si, Ge, GaAs and InP by 19%, and the traceless dipoles of 6 defects in Si and diamond by 26%, with every clear sign right. Most of those levels' shifts are largely the band's own. No other host was checked, and so no oxide or nitride.", "definitions": "Strain and stress are positive in tension. The conventional cell's a lies along x and its b in the plane of x and y, and tensors are listed as xx, yy, zz, yz, xz and xy. The elastic dipole is minus the formation energy's slope in the strain, with the atoms' chemical potentials fixed. The relaxation volume is that energy's slope in the pressure, where 1 Å³ is 6.24 meV/GPa. It's the crystal's change of volume at a fixed number of sites. An atom's listed neighbours are only its nearest, and may leave out bonds that are over about a tenth longer. A charged defect's values depend on where its electrons go, and have the Fermi level tied to the valence band's top unless they name the conduction band. Where a strain splits either edge, dipoles and slopes take its mean, while the series takes the highest valence state and the lowest conduction one. Under biaxial strain the crystal is a film on the named plane with a free face, and under uniaxial stress a bar along the named direction with free sides, both by linear elasticity. Slopes are for the printed orientation under each equivalent plane or direction. The series takes at each sign the one that lowers the energy most, as if the defect could turn. Each charge is oriented and turned by itself, so the difference of two charges' printed slopes needn't be a level's. The values hold only for the printed form and its copies under the host's symmetry. Any form on an unlike site or along an unlike bond (basal instead of along c, or the reverse) wasn't strained, though it can lie close in energy and have slopes of the other sign.", "notes": ["At the charge +2: Another spin lay close in the search, so the spin is uncertain.", "By the search it can also take the charge -2, +3 and +4, at which it wasn't strained."], "host_crystal": {"space_group": "P6_3mc", "a_b_c_Å": {"HSE06": [3.105, 3.105, 4.968], "DD-r²SCAN": [3.094, 3.094, 4.951], "r²SCAN": [3.107, 3.107, 4.979]}, "volume_per_atom_Å3": {"HSE06": 10.37, "DD-r²SCAN": 10.26, "r²SCAN": 10.41}, "bulk_modulus_GPa": {"HSE06": 212, "DD-r²SCAN": 220, "r²SCAN": 210}, "elastic_constants_in_HSE06_GPa": {"C11": 406, "C12": 140, "C13": 110, "C33": 381, "C44": 123, "C66": 133}, "band_gap_eV": {"HSE06": 5.62, "DD-r²SCAN": 6.79, "r²SCAN": 4.91}, "gap_under_pressure_meV_per_GPa": {"HSE06": 43.7, "DD-r²SCAN": 43.8, "r²SCAN": 42.1, "G₀W₀": 47.5}, "dipole_to_add_per_unit_charge_for_the_conduction_band_in_HSE06_eV": [12.2, 12.2, 4.4, 0.0, 0.0, 0.0]}, "states": [{"charge": 2, "net_spin_μB": 0, "structure_in_HSE06": {"point_group_within_0.1_Å": "m", "in_words": "One C has 1 C at 1.24 Å and 1 Al at 1.97 Å, and lies 0.32 Å from a site of N, which in the perfect crystal has 4 neighbours at a mean 1.89 Å. One C lies between the sites, with 1 C at 1.24 Å and 1 Al at 2.02 Å. A site of N, which in the perfect crystal has 4 neighbours at a mean 1.89 Å, is empty, with 1 Al at 1.73 Å and 3 Al at 1.98 to 2.02 Å from its middle. The host's other largest moves are Al by 0.43 Å, Al by 0.39 Å, Al by 0.30 Å and Al by 0.30 Å.", "nearest_atoms_Å": ["C 0.55 0.32 -1.34", "C 0.44 0.25 -0.11", "Al -1.31 -0.76 -0.23", "Al 0.57 0.33 -3.31", "Al -1.02 -2.45 2.08", "Al -2.63 0.34 2.08", "Al 0.70 0.41 1.98", "Al 0.56 2.39 -0.32", "Al 2.35 -0.71 -0.32"]}, "Bader_charges_and_volumes_in_HSE06": "C -0.82 e and 12.7 Å³; C -1.17 e and 12.7 Å³; the perfect host's Al +2.48 e and 3.7 Å³; the perfect host's N -2.48 e and 17.0 Å³", "elastic_dipole_eV": {"HSE06": [11.3, 8.9, 24.1, 0.3, 0.5, 2.1], "DD-r²SCAN": [11.9, 9.4, 24.7, 0.3, 0.6, 2.2], "r²SCAN": [11.6, 9.1, 24.1, 0.3, 0.5, 2.1]}, "relaxation_volume_Å3": {"HSE06": 11.6, "DD-r²SCAN": 11.6, "r²SCAN": 11.9}, "relaxation_volume_with_the_Fermi_level_at_the_conduction_band_Å3": {"HSE06": 25.6, "DD-r²SCAN": 25.7, "r²SCAN": 25.4}, "slopes_of_the_formation_energy": {"meV_per_%_of_biaxial_strain": {"(0 0 1)": {"HSE06": -62, "DD-r²SCAN": -73, "r²SCAN": -74}}, "meV_per_%_of_strain_under_uniaxial_stress": {"[1 0 0], [1 1 0]": {"HSE06": -38, "DD-r²SCAN": -42, "r²SCAN": -42}, "[0 1 0]": {"HSE06": 9, "DD-r²SCAN": 6, "r²SCAN": 5}}}}, {"charge": 0, "net_spin_μB": 0, "structure_in_HSE06": {"point_group_within_0.1_Å": "m", "in_words": "One C has 4 Al at 1.93 to 2.02 Å, and lies 0.28 Å from a site of N, which in the perfect crystal has 4 neighbours at a mean 1.89 Å. One C has 3 Al at 1.93 to 1.95 Å and 1 Al at 2.19 Å, and lies 0.36 Å from a site of N, which in the perfect crystal has 4 neighbours at a mean 1.89 Å. The host's other largest moves are Al by 0.34 Å.", "nearest_atoms_Å": ["C 0.64 0.37 -0.97", "C -0.64 -0.37 0.97", "Al 0.88 0.51 1.77", "Al -1.03 -0.59 -0.94", "Al 0.72 2.29 -0.61", "Al 2.34 -0.52 -0.61", "Al -2.32 0.50 1.68", "Al -0.73 -2.26 1.68", "Al 0.68 0.39 -3.16"]}, "Bader_charges_and_volumes_in_HSE06": "C -2.39 e and 18.5 Å³; C -2.38 e and 18.7 Å³", "elastic_dipole_eV": {"HSE06": [11.2, 12.5, -0.6, 5.9, 10.2, -1.1], "DD-r²SCAN": [11.8, 13.1, -0.5, 6.1, 10.6, -1.1], "r²SCAN": [11.8, 13.1, 0.8, 5.1, 8.8, -1.1]}, "relaxation_volume_Å3": {"HSE06": 5.4, "DD-r²SCAN": 5.5, "r²SCAN": 6.2}, "slopes_of_the_formation_energy": {"meV_per_%_of_biaxial_strain": {"(0 0 1)": {"HSE06": -241, "DD-r²SCAN": -251, "r²SCAN": -245}}, "meV_per_%_of_strain_under_uniaxial_stress": {"[1 0 0], [1 1 0]": {"HSE06": -77, "DD-r²SCAN": -81, "r²SCAN": -79}, "[0 1 0]": {"HSE06": -102, "DD-r²SCAN": -106, "r²SCAN": -103}}}}, {"charge": -1, "net_spin_μB": 1, "structure_in_HSE06": {"point_group_within_0.04_Å": "m", "in_words": "One C has 4 Al at 1.91 to 1.96 Å, and lies on a site of N, which in the perfect crystal has 4 neighbours at a mean 1.89 Å. A second has the same distances. The largest moments, in μB, are 0.31 on C and 0.30 on C.", "nearest_atoms_Å": ["C 0.00 -0.88 -1.21", "C 0.00 0.88 1.21", "Al 1.58 -1.79 -0.65", "Al 0.00 -0.94 1.77", "Al -1.58 -1.79 -0.65", "Al 1.59 1.79 1.77", "Al -1.59 1.79 1.77", "Al 0.00 1.00 -0.75", "Al 0.00 -0.84 -3.17"]}, "Bader_charges_and_volumes_in_HSE06": "C -2.74 e and 19.4 Å³; C -2.72 e and 19.3 Å³", "elastic_dipole_eV": {"HSE06": [16.6, 15.5, 0.8, -4.1, 0.0, 0.0], "DD-r²SCAN": [17.2, 16.1, 0.9, -4.3, 0.0, 0.0], "r²SCAN": [16.4, 15.2, 0.5, -4.0, 0.0, 0.0]}, "relaxation_volume_Å3": {"HSE06": 7.8, "DD-r²SCAN": 7.8, "r²SCAN": 7.7}, "relaxation_volume_with_the_Fermi_level_at_the_conduction_band_Å3": {"HSE06": 0.8, "DD-r²SCAN": 0.8, "r²SCAN": 0.9}, "slopes_of_the_formation_energy": {"meV_per_%_of_biaxial_strain": {"(0 0 1)": {"HSE06": -316, "DD-r²SCAN": -329, "r²SCAN": -313}}, "meV_per_%_of_strain_under_uniaxial_stress": {"[1 0 0]": {"HSE06": -119, "DD-r²SCAN": -124, "r²SCAN": -119}, "[1 1 0], [0 1 0]": {"HSE06": -109, "DD-r²SCAN": -113, "r²SCAN": -108}}}}], "levels": [{"transition": "(+2/0)", "above_the_valence_band_eV": {"HSE06": 1.43, "DD-r²SCAN": 1.82, "r²SCAN": 0.78}, "growth_of_its_distance_from_the_valence_band_meV_per_GPa": {"HSE06": -19, "DD-r²SCAN": -19, "r²SCAN": -18}, "growth_of_its_distance_from_the_conduction_band_meV_per_GPa": {"HSE06": 63, "DD-r²SCAN": 63, "r²SCAN": 60}}, {"transition": "(0/-1)", "above_the_valence_band_eV": {"HSE06": 1.81, "DD-r²SCAN": 2.22, "r²SCAN": 1.24}, "growth_of_its_distance_from_the_valence_band_meV_per_GPa": {"HSE06": 15, "DD-r²SCAN": 15, "r²SCAN": 10}, "growth_of_its_distance_from_the_conduction_band_meV_per_GPa": {"HSE06": 29, "DD-r²SCAN": 29, "r²SCAN": 33}}], "agreement_of_the_methods": "Each of the defect's volumes and slopes has 3 methods. Of the 18 that aren't close to zero, they agree on every sign, and their range is a median 5% of the largest size. They agree on the order of the charges' volumes.", "series_in_HSE06": {"hydrostatic_pressure": {"volume_change_%": [-1.5, 0.0, 1.5], "pressure_GPa": [3.27, 0.0, -3.08], "band_gap_eV": [5.761, 5.623, 5.485], "charge_+2": {"change_in_formation_energy_meV": [230, 0, -231], "the_same_at_the_conduction_band_meV": [507, 0, -506], "mean_distance_from_C_to_its_1_nearest_C_Å": [1.236, 1.238, 1.239]}, "charge_0": {"change_in_formation_energy_meV": [104, 0, -110], "mean_distance_from_C_to_its_4_nearest_Al_Å": [1.974, 1.983, 1.991], "mean_distance_from_C_to_its_3_nearest_Al_Å": [1.936, 1.945, 1.953]}, "charge_-1": {"change_in_formation_energy_meV": [154, 0, -153], "mean_distance_from_C_to_its_4_nearest_Al_Å": [1.92, 1.93, 1.939]}, "(+2/0)_above_the_valence_band_eV": [1.364, 1.427, 1.488], "(0/-1)_above_the_valence_band_eV": [1.864, 1.814, 1.771]}, "biaxial_strain_on_(0 0 1)": {"strain_%": [-2.0, -1.0, 0.0, 1.0, 2.0], "stress_GPa": [-10.51, -5.05, 0.0, 4.65, 8.92], "volume_change_per_unit_strain": 1.42, "band_gap_eV": [6.014, 5.84, 5.623, 5.405, 5.189], "rise_of_the_valence_top_beyond_its_mean_slope_meV": [28, -2, 0, -4, -15], "charge_+2": {"change_in_formation_energy_meV": [109, 40, 0, -85, -213], "the_same_at_the_conduction_band_meV": [892, 475, 0, -521, -1081], "mean_distance_from_C_to_its_1_nearest_C_Å": [1.233, 1.236, 1.238, 1.24, 1.241]}, "charge_0": {"change_in_formation_energy_meV": [486, 242, 0, -239, -472], "mean_distance_from_C_to_its_4_nearest_Al_Å": [1.963, 1.972, 1.983, 1.993, 2.004], "mean_distance_from_C_to_its_3_nearest_Al_Å": [1.916, 1.93, 1.945, 1.959, 1.973]}, "charge_-1": {"change_in_formation_energy_meV": [604, 319, 0, -312, -614], "mean_distance_from_C_to_its_4_nearest_Al_Å": [1.91, 1.92, 1.93, 1.94, 1.95]}, "(+2/0)_above_the_valence_band_eV": [1.615, 1.528, 1.427, 1.35, 1.297], "(0/-1)_above_the_valence_band_eV": [1.932, 1.891, 1.814, 1.741, 1.673]}, "uniaxial_stress_along_[1 0 0]_unless_another_is_named": {"strain_%": [-1.0, 0.0, 1.0], "stress_GPa": [-3.53, 0.0, 3.35], "volume_change_per_unit_strain": 0.51, "band_gap_eV": [5.698, 5.623, 5.544], "charge_+2": {"direction": ["[0 1 0]", null, "[1 0 0]"], "change_in_formation_energy_meV": [-16, 0, -45], "the_same_at_the_conduction_band_meV": [134, 0, -203], "mean_distance_from_C_to_its_1_nearest_C_Å": [1.238, 1.238, 1.239]}, "charge_0": {"direction": ["[1 0 0]", null, "[0 1 0]"], "change_in_formation_energy_meV": [76, 0, -102], "mean_distance_from_C_to_its_4_nearest_Al_Å": [1.979, 1.983, 1.986], "mean_distance_from_C_to_its_3_nearest_Al_Å": [1.939, 1.945, 1.949]}, "charge_-1": {"direction": ["[1 1 0]", null, "[1 0 0]"], "change_in_formation_energy_meV": [108, 0, -119], "mean_distance_from_C_to_its_4_nearest_Al_Å": [1.926, 1.93, 1.933]}, "(+2/0)_above_the_valence_band_eV": [1.473, 1.427, 1.399], "(0/-1)_above_the_valence_band_eV": [1.846, 1.814, 1.797]}}, "run_times": ["HSE06 relaxation and search for lower states of the perfect supercell, in the DFT code (300 atoms): 30 s on one H100.", "HSE06 relaxation and search for lower states, in the DFT code, 3 runs (300 atoms): 32 to 33 s each on one H100.", "HSE06 relaxations and searches for lower states under strain of the perfect supercell, in the DFT code, 5 runs (300 atoms): 50 to 97 s each on one H200.", "HSE06 relaxations and searches for lower states under strain, in the DFT code, 3 runs (300 atoms): 178 to 256 s each on one H100.", "DD-r²SCAN relaxation and search for lower states of the perfect supercell, in the DFT code (300 atoms): 43 s on one H200.", "DD-r²SCAN relaxation and search for lower states, in the DFT code, 3 runs (300 atoms): 43 to 87 s each on one H100.", "r²SCAN relaxation and search for lower states of the perfect supercell, in the DFT code (300 atoms): 66 s on 16 vCPUs (AMD EPYC).", "r²SCAN relaxation and search for lower states, in the DFT code, 3 runs (300 atoms): 132 to 466 s each on 16 vCPUs (Intel Xeon)."]}